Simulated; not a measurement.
{"material": "Pmc2₁ ScAlN₂(110) [wurtzite (10-10)] on P4₂/mnm CoF₂(110)", "family": "junctions of semiconductors and insulators", "design": {"substrate": "CoF2", "film": "ScAlN2", "fit": 1}, "method": "One abrupt interface between two stoichiometric slabs in vacuum, at 0 K, with the film strained to the substrate. Indices are on the axes of each space group's standard setting. Each crystal was relaxed beforehand in r²SCAN+rVV10 in VASP. The learned potential PET-MAD ranked its faces and endings, and with D3 chose the arrangement, and but for magnetic metals and some other magnets set the film's thinning and inner displacements and each slab's far face, which DFT holds as they are. r²SCAN+rVV10 in our DFT code (PAW, 480 eV, dipole correction) relaxed up to 6 Å on each side of the interface, and the same atoms of each slab alone, for up to three pairs of endings. The values are those of the pair with the highest work of separation less the cost of its two cuts, which is the potential's less what the bare slabs gain in DFT. Band edges are those of the unstrained bulk crystals in HSE06, plus any spin–orbit shift from r²SCAN in VASP, lined up by the atoms' potentials in each slab's middle, and followed to the interface along any field there.", "check_against_measurements": {"summary": "The valence offsets were compared with published measurements on 103 pairs, whatever face was measured, and the conduction offsets on 40, many of them derived from measured gaps. They were 0.91 and 0.93 eV off (root mean square). Half of the valence offsets were within 0.38 eV, but 19 missed by over 1 eV, and the worst by 3.9 eV. Sorted afterwards, those with a face that is said to be made neutral by a partly filled plane, or with a warning of a field, did no better than predicting no change, and those with a gap of over 6 eV were about 1.2 eV off. The work and the dipole are unchecked. About a fifth of the library was added after this comparison: most of its magnets, ordered alloys and semimetals, every crystal of over 24 atoms, and those with Pr, Nd or a noble gas.", "properties": {"valence offset": {"bar": "missed, with a mean error in a change of 0.92 eV, against a bar of 0.35 and 1.76 for predicting no change", "least_change_taken_as_resolved": "0.95 eV"}, "conduction offset": {"bar": "missed, with a mean error in a change of 0.70 eV, against a bar of 0.35 and 1.42 for predicting no change", "least_change_taken_as_resolved": "0.95 eV"}}}, "warnings": ["HSE06 can miss a magnet's gap by over 1 eV. It makes those of iron(III)'s and chromium(III)'s oxides too wide, and those of manganese(II)'s compounds too narrow.", "ScAlN₂ is a small ordered cell, which stands for a crystal whose mixed atoms are usually disordered. Its gap and band edges may differ from a random one's by a few tenths of an eV.", "Nothing tests how far the two crystals would react in time, or whether this interface could be grown. Other faces, endings or oxygen contents can give very different values."], "caution": "Some of these results are doubtful; see the notes after them.", "substrate": {"formula": "CoF2", "space_group": "P4_2/mnm", "lattice_lengths_A": [4.632, 4.632, 3.179], "face": "(110)", "cells_in_the_ending": 1, "outer_planes_before_relaxing": "F, Co₂F₂ at 1.3 Å, F at 2.6 Å", "on_the_relaxed_bare_face": "each element's outermost atom lies at a depth of 0.0 Å for F and 1.1 Å for Co", "space_group_note": "The group is that without the spins. The cell was relaxed in a magnetic order of lower symmetry.", "hse06_gap_eV": 4.97, "r2scan_rvv10_gap_without_spin_orbit_coupling_eV": 1.71, "spin_orbit_coupling_included": false, "bare_ionisation_energy_eV": 7.99, "bare_electron_affinity_eV": 3.02}, "film": {"formula": "ScAlN2", "space_group": "Pmc2_1", "lattice_lengths_A": [3.322, 5.916, 4.934], "face": "(110)", "cells_in_the_ending": 1, "outer_planes_before_relaxing": "ScAlN₂, ScAlN₂ at 1.0 Å, ScAlN₂ at 3.0 Å", "on_the_relaxed_bare_face": "each element's outermost atom lies at a depth of 0.0 Å for Sc, 0.1 Å for N and 0.6 Å for Al", "note": "The lattice lengths are the unstrained crystal's, and the bare levels the strained film's.", "hse06_gap_eV": 4.21, "r2scan_rvv10_gap_without_spin_orbit_coupling_eV": 3.37, "spin_orbit_coupling_included": false, "bare_ionisation_energy_eV": 5.23, "bare_electron_affinity_eV": 1.02}, "fit": "2 cells of ScAlN₂(110) on 3 of CoF₂(110), with [1-10] along [1-10], in 62.5 Å² and 220 atoms; the film is strained by −3.4% and −3.5% in the plane and +3.9% along its normal", "values": {"valence_offset_eV": 1.55, "conduction_offset_eV": 0.79, "work_of_separation_J_per_m2": 1.63, "shortest_distance_across_A": 1.8, "interface_dipole_eV": -1.21, "alignment": "staggered (type II), with the lower conduction edge in CoF₂ and the higher valence edge in ScAlN₂"}, "standard_errors": {}, "definitions": {"valence_offset_eV": "The film's valence edge less the substrate's.", "conduction_offset_eV": "The film's conduction edge less the substrate's.", "work_of_separation_J_per_m2": "The energy to part the interface into two relaxed slabs, with the film still strained.", "shortest_distance_across_A": "The shortest distance between an atom of the substrate and one of the film.", "interface_dipole_eV": "How far joining raises the film's levels against the substrate's, from where a common vacuum level puts them."}, "search": ["the learned potential PET-MAD, with D3's dispersion, relaxed 32 placings, and has a work of separation of 1.92 J/m² for this one", "CoF₂ ends, before relaxing and in one cell of its face, in F, Co₂F₂ at 1.3 Å, F at 2.6 Å", "ScAlN₂ ends, before relaxing and in one cell of its face, in ScAlN₂, ScAlN₂ at 1.0 Å, ScAlN₂ at 3.0 Å", "ScAlN₂'s indices are on its ordered cell's axes, and its (110) is the (10-10) face of its parent wurtzite", "the potential has no spin, and was given Zn in place of Co"], "other_endings": [], "bonding": "shortest distance across 1.80 Å (Al–F, the film's atom first); contacts within 1.17 times their covalent radii and 0.7 Å of both atoms' shortest: Al–F 3.2 per nm² at 1.80–1.82 Å, N–Co 3.2 per nm² at 1.87–1.90 Å, Sc–F 3.2 per nm² at 2.03–2.23 Å", "magnetism": ["bulk CoF₂ is antiferromagnetic, with 2.7 µB on Co, which came lowest from 7 collinear starts in VASP's r²SCAN before it was relaxed; longer and non-collinear orders weren't tried, and the real crystal's may differ", "in our DFT code's spheres, which differ from VASP's, its magnetic atoms nearest the interface have 2.3 to 2.4 µB on Co, against 2.6 µB on Co at the bare face; inside the slab they have 2.6 µB on Co", "CoF₂'s cells are counted as magnetic ones, and its slab's moments needn't cancel", "with spins started as in the bulk, the joined cell has 0.0 µB, and its parts 0.0"], "moments_of_the_structures_atoms_bohr_magnetons": [-0.09, 2.54, -2.56, 0.04, 0.04, -0.0, -0.01, 2.58, -2.58, 0.02, 0.02, -0.03, -0.03, 2.58, -2.58, 0.02, 0.02, -0.02, -0.02, 2.58, -2.58, 0.02, 0.02, -0.02, -0.03, 2.6, -2.58, 0.02, 0.02, -0.01, 0.03, 2.5, -2.34, 0.04, 0.02, -0.04, -0.09, 2.54, -2.56, 0.04, 0.04, -0.0, -0.01, 2.58, -2.58, 0.02, 0.02, -0.03, -0.03, 2.58, -2.58, 0.02, 0.02, -0.02, -0.02, 2.58, -2.58, 0.02, 0.02, -0.03, -0.02, 2.57, -2.58, 0.02, 0.02, -0.02, 0.0, 2.49, -2.53, -0.01, 0.06, -0.06, -0.09, 2.54, -2.56, 0.04, 0.04, -0.0, -0.01, 2.58, -2.58, 0.02, 0.02, -0.03, -0.03, 2.58, -2.58, 0.02, 0.02, -0.02, -0.02, 2.58, -2.58, 0.02, 0.02, -0.02, -0.02, 2.56, -2.57, 0.02, 0.02, -0.08, -0.02, 2.4, -2.57, 0.09, 0.0, -0.04, -0.0, -0.0, -0.0, 0.0, -0.0, -0.0, -0.0, 0.0, -0.0, -0.0, 0.0, -0.0, -0.0, 0.0, -0.0, 0.0, -0.0, -0.0, 0.0, 0.0, 0.0, -0.0, 0.0, 0.0, 0.0, -0.0, 0.0, -0.0, 0.0, 0.0, -0.0, 0.0, 0.0, 0.0, 0.0, 0.0, 0.0, -0.0, 0.0, 0.0, 0.0, -0.0, 0.0, 0.0, 0.0, -0.0, 0.0, 0.0, 0.0, 0.01, 0.0, -0.0, 0.01, -0.0, -0.0, 0.08, 0.0, 0.0, -0.0, 0.0, -0.0, -0.0, -0.0, 0.0, -0.0, -0.0, 0.0, -0.0, -0.0, 0.0, 0.0, 0.0, -0.0, 0.0, 0.0, -0.0, -0.0, -0.0, -0.0, -0.0, -0.0, -0.0, -0.0, -0.0, -0.0, -0.0, -0.0, 0.0, 0.0, -0.0, -0.0, -0.0, -0.0, 0.0, 0.0, -0.0, -0.0, -0.0, -0.0, 0.0, -0.0, -0.0, -0.0, -0.0, 0.0, -0.01, -0.0, -0.0, -0.1, -0.0, 0.01, -0.0], "structure": {"cell_A": [[0.0, 6.55, 0.0], [-9.537, 0.0, 0.0], [0.0, 0.0, 53.76]], "symbols": "F Co Co F F F F Co Co F F F F Co Co F F F F Co Co F F F F Co Co F F F F Co Co F F F F Co Co F F F F Co Co F F F F Co Co F F F F Co Co F F F F Co Co F F F F Co Co F F F F Co Co F F F F Co Co F F F F Co Co F F F F Co Co F F F F Co Co F F F F Co Co F F F N Sc Al N N Al Sc N N Sc Al N N Al Sc N N Sc Al N N Al Sc N N Sc Al N N Al Sc N N Sc Al N N Al Sc N N Sc Al N N Al Sc N N Sc Al N N Al Sc N N Sc Al N N Al Sc N N Sc Al N N Al Sc N N Sc Al N N Al Sc N N Sc Al N N Al Sc N N Sc Al N N Al Sc N N Sc Al N N Al Sc N N Sc Al N N Al Sc N", "substrate_atoms": 108, "positions_from_the_learned_potential_A": [[-6.35, 6.55, 6.95], [-6.35, 3.28, 8.31], [-4.76, 0.0, 8.07], [-4.76, 2.07, 8.09], [-4.77, 4.49, 8.11], [-6.36, 0.01, 9.51], [-6.36, 3.27, 10.27], [-6.36, 6.55, 11.49], [-4.77, 3.27, 11.58], [-4.77, 5.26, 11.54], [-4.77, 1.29, 11.54], [-6.36, 3.28, 12.83], [-6.36, 0.0, 13.53], [-6.36, 3.28, 14.82], [-4.77, 0.0, 14.82], [-4.77, 1.99, 14.82], [-4.77, 4.56, 14.82], [-6.36, 0.0, 16.11], [-6.36, 3.28, 16.81], [-6.36, 0.0, 18.09], [-4.77, 3.28, 18.09], [-4.77, 5.26, 18.09], [-4.77, 1.29, 18.09], [-6.36, 3.28, 19.38], [-6.36, 0.0, 20.08], [-6.36, 3.3, 21.38], [-4.75, 6.52, 21.22], [-4.85, 1.97, 21.45], [-4.79, 4.54, 21.49], [-6.35, 0.02, 22.72], [-6.85, 3.53, 23.5], [-7.26, 5.47, 24.0], [-5.1, 3.56, 25.86], [-5.31, 5.3, 24.82], [-5.22, 2.0, 24.78], [-7.36, 2.97, 26.28], [-3.17, 6.55, 6.95], [-3.18, 3.28, 8.31], [-1.58, 0.0, 8.07], [-1.59, 2.07, 8.09], [-1.59, 4.49, 8.11], [-3.18, 0.01, 9.51], [-3.18, 3.27, 10.27], [-3.18, 6.55, 11.49], [-1.59, 3.27, 11.58], [-1.59, 5.26, 11.54], [-1.59, 1.29, 11.54], [-3.18, 3.28, 12.83], [-3.18, 0.0, 13.53], [-3.18, 3.28, 14.82], [-1.59, 0.0, 14.82], [-1.59, 1.99, 14.82], [-1.59, 4.56, 14.82], [-3.18, 0.0, 16.11], [-3.18, 3.28, 16.81], [-3.18, 0.0, 18.09], [-1.59, 3.28, 18.09], [-1.59, 5.26, 18.09], [-1.59, 1.29, 18.09], [-3.18, 3.28, 19.38], [-3.18, 0.0, 20.08], [-3.19, 3.2, 21.39], [-1.51, 6.54, 21.53], [-1.54, 1.94, 21.37], [-1.63, 4.58, 21.45], [-3.33, 0.03, 22.71], [-3.07, 2.95, 23.35], [-4.31, 0.41, 24.31], [-1.56, 3.28, 24.49], [-1.59, 5.2, 24.58], [-2.86, 0.61, 25.57], [-2.75, 3.26, 26.13], [-9.53, 6.55, 6.95], [-9.53, 3.28, 8.31], [-7.94, 0.0, 8.07], [-7.94, 2.07, 8.09], [-7.95, 4.49, 8.11], [-9.54, 0.01, 9.51], [-9.54, 3.27, 10.27], [-0.0, 6.55, 11.49], [-7.95, 3.27, 11.58], [-7.95, 5.26, 11.54], [-7.95, 1.29, 11.54], [0.0, 3.28, 12.83], [0.0, 0.0, 13.53], [0.0, 3.28, 14.82], [-7.95, 0.0, 14.82], [-7.95, 1.99, 14.82], [-7.95, 4.56, 14.82], [0.0, 0.0, 16.11], [0.0, 3.28, 16.81], [0.0, 0.0, 18.09], [-7.95, 3.28, 18.09], [-7.95, 5.26, 18.09], [-7.95, 1.29, 18.09], [0.0, 3.28, 19.38], [0.0, 0.0, 20.08], [-0.01, 3.34, 21.31], [-7.97, 0.07, 21.25], [-7.92, 2.04, 21.44], [-7.91, 4.62, 21.35], [-9.33, 6.54, 22.72], [-9.48, 3.33, 23.26], [-0.56, 6.27, 25.75], [-8.16, 2.41, 24.46], [-8.57, 4.9, 25.22], [-7.52, 0.65, 25.22], [-0.42, 1.74, 25.06], [-2.7, 6.11, 46.71], [-0.67, 6.05, 46.81], [-0.86, 2.77, 46.22], [-2.59, 2.69, 46.6], [-0.2, 1.17, 45.78], [-7.85, 1.12, 45.77], [-3.02, 4.4, 45.62], [-0.43, 4.42, 45.5], [-2.78, 1.05, 43.79], [-0.61, 0.97, 43.74], [-0.75, 4.27, 43.57], [-2.62, 4.17, 43.57], [-0.24, 2.69, 42.77], [-7.88, 2.61, 42.71], [-3.0, 5.87, 42.57], [-0.41, 5.83, 42.51], [-2.8, 2.52, 40.78], [-0.62, 2.48, 40.75], [-0.74, 5.73, 40.63], [-2.61, 5.63, 40.57], [-0.23, 4.19, 39.74], [-7.89, 4.09, 39.69], [-3.01, 0.79, 39.57], [-0.42, 0.75, 39.54], [-2.8, 4.09, 37.77], [-0.62, 4.05, 37.74], [-0.74, 0.75, 37.62], [-2.61, 0.65, 37.57], [-0.23, 5.76, 36.74], [-7.89, 5.66, 36.68], [-3.01, 2.36, 36.56], [-0.42, 2.32, 36.53], [-2.8, 5.66, 34.77], [-0.62, 5.62, 34.73], [-0.74, 2.32, 34.61], [-2.61, 2.22, 34.56], [-0.23, 0.78, 33.73], [-7.89, 0.68, 33.67], [-3.01, 3.93, 33.56], [-0.42, 3.89, 33.52], [-2.8, 0.56, 31.79], [-0.61, 0.51, 31.74], [-0.73, 3.79, 31.59], [-2.61, 3.71, 31.55], [-0.25, 2.22, 30.75], [-7.91, 2.12, 30.71], [-3.0, 5.42, 30.54], [-0.39, 5.36, 30.51], [-2.78, 2.0, 28.84], [-0.58, 1.92, 28.7], [-0.7, 5.27, 28.58], [-2.59, 5.29, 28.53], [-0.36, 3.67, 27.78], [-8.07, 3.58, 27.82], [-3.2, 0.41, 27.54], [-0.2, 0.21, 27.55], [-7.47, 6.11, 46.71], [-5.44, 6.05, 46.81], [-5.62, 2.77, 46.22], [-7.36, 2.69, 46.6], [-4.97, 1.17, 45.78], [-3.08, 1.12, 45.77], [-7.78, 4.4, 45.62], [-5.19, 4.42, 45.5], [-7.55, 1.05, 43.79], [-5.38, 0.97, 43.74], [-5.52, 4.27, 43.57], [-7.39, 4.17, 43.57], [-5.0, 2.69, 42.77], [-3.11, 2.61, 42.71], [-7.77, 5.87, 42.57], [-5.18, 5.83, 42.51], [-7.57, 2.52, 40.78], [-5.39, 2.48, 40.75], [-5.5, 5.73, 40.63], [-7.38, 5.63, 40.57], [-5.0, 4.19, 39.74], [-3.12, 4.09, 39.69], [-7.78, 0.79, 39.57], [-5.19, 0.75, 39.54], [-7.57, 4.09, 37.77], [-5.39, 4.05, 37.74], [-5.5, 0.75, 37.62], [-7.38, 0.65, 37.57], [-5.0, 5.76, 36.74], [-3.12, 5.66, 36.68], [-7.78, 2.36, 36.56], [-5.19, 2.32, 36.53], [-7.57, 5.66, 34.77], [-5.39, 5.62, 34.73], [-5.5, 2.32, 34.61], [-7.38, 2.22, 34.56], [-5.0, 0.78, 33.73], [-3.12, 0.68, 33.67], [-7.78, 3.93, 33.56], [-5.19, 3.89, 33.52], [-7.56, 0.55, 31.78], [-5.39, 0.52, 31.73], [-5.51, 3.78, 31.61], [-7.4, 3.7, 31.55], [-4.99, 2.23, 30.77], [-3.11, 2.13, 30.72], [-7.75, 5.4, 30.49], [-5.19, 5.32, 30.51], [-7.61, 2.0, 28.83], [-5.42, 2.12, 28.76], [-5.48, 5.28, 28.58], [-7.36, 5.15, 28.44], [-4.82, 3.78, 27.7], [-2.94, 3.62, 27.87], [-7.56, 0.38, 27.42], [-5.25, 0.37, 27.73]], "relaxed_positions_A": [[-6.35, 6.55, 6.95], [-6.35, 3.28, 8.31], [-4.76, 0.0, 8.07], [-4.76, 2.07, 8.09], [-4.77, 4.49, 8.11], [-6.36, 0.01, 9.51], [-6.36, 3.27, 10.27], [-6.36, 6.55, 11.49], [-4.77, 3.27, 11.58], [-4.77, 5.26, 11.54], [-4.77, 1.29, 11.54], [-6.36, 3.28, 12.83], [-6.36, 0.0, 13.53], [-6.36, 3.28, 14.82], [-4.77, 0.0, 14.82], [-4.77, 1.99, 14.82], [-4.77, 4.56, 14.82], [-6.36, 0.0, 16.11], [-6.36, 3.28, 16.81], [-6.36, 0.0, 18.09], [-4.77, 3.28, 18.09], [-4.77, 5.26, 18.09], [-4.77, 1.29, 18.09], [-6.36, 3.28, 19.38], [-6.36, 0.0, 20.08], [-6.37, 3.32, 21.4], [-4.76, 6.55, 21.29], [-4.83, 1.99, 21.42], [-4.76, 4.55, 21.48], [-6.32, 0.05, 22.69], [-6.84, 3.61, 23.44], [-7.19, 5.51, 24.09], [-5.03, 3.57, 25.84], [-5.26, 5.32, 24.8], [-5.26, 2.0, 24.73], [-7.35, 3.02, 26.24], [-3.17, 6.55, 6.95], [-3.18, 3.28, 8.31], [-1.58, 0.0, 8.07], [-1.59, 2.07, 8.09], [-1.59, 4.49, 8.11], [-3.18, 0.01, 9.51], [-3.18, 3.27, 10.27], [-3.18, 6.55, 11.49], [-1.59, 3.27, 11.58], [-1.59, 5.26, 11.54], [-1.59, 1.29, 11.54], [-3.18, 3.28, 12.83], [-3.18, 0.0, 13.53], [-3.18, 3.28, 14.82], [-1.59, 0.0, 14.82], [-1.59, 1.99, 14.82], [-1.59, 4.56, 14.82], [-3.18, 0.0, 16.11], [-3.18, 3.28, 16.81], [-3.18, 0.0, 18.09], [-1.59, 3.28, 18.09], [-1.59, 5.26, 18.09], [-1.59, 1.29, 18.09], [-3.18, 3.28, 19.38], [-3.18, 0.0, 20.08], [-3.16, 3.23, 21.44], [-1.54, 6.55, 21.51], [-1.54, 1.97, 21.29], [-1.61, 4.58, 21.38], [-3.28, 0.05, 22.68], [-2.96, 2.89, 23.36], [-4.25, 0.44, 24.34], [-1.52, 3.22, 24.68], [-1.65, 5.15, 24.56], [-2.8, 0.67, 25.57], [-2.86, 3.27, 26.13], [-9.53, 6.55, 6.95], [-9.53, 3.28, 8.31], [-7.94, 0.0, 8.07], [-7.94, 2.07, 8.09], [-7.95, 4.49, 8.11], [-9.54, 0.01, 9.51], [-9.54, 3.27, 10.27], [-0.0, 6.55, 11.49], [-7.95, 3.27, 11.58], [-7.95, 5.26, 11.54], [-7.95, 1.29, 11.54], [0.0, 3.28, 12.83], [0.0, 0.0, 13.53], [0.0, 3.28, 14.82], [-7.95, 0.0, 14.82], [-7.95, 1.99, 14.82], [-7.95, 4.56, 14.82], [0.0, 0.0, 16.11], [0.0, 3.28, 16.81], [0.0, 0.0, 18.09], [-7.95, 3.28, 18.09], [-7.95, 5.26, 18.09], [-7.95, 1.29, 18.09], [0.0, 3.28, 19.38], [0.0, 0.0, 20.08], [-0.01, 3.31, 21.33], [-7.96, 0.04, 21.32], [-7.91, 2.03, 21.43], [-7.94, 4.6, 21.28], [-9.4, 6.56, 22.68], [-9.5, 3.25, 23.28], [-0.55, 6.23, 25.74], [-8.12, 2.42, 24.44], [-8.62, 4.92, 25.18], [-7.48, 0.64, 25.2], [-0.36, 1.65, 25.06], [-2.71, 6.12, 46.72], [-0.68, 6.06, 46.82], [-0.87, 2.78, 46.23], [-2.61, 2.7, 46.61], [-0.21, 1.18, 45.79], [-7.86, 1.13, 45.77], [-3.03, 4.41, 45.62], [-0.44, 4.43, 45.5], [-2.79, 1.06, 43.8], [-0.62, 0.98, 43.75], [-0.76, 4.28, 43.58], [-2.64, 4.18, 43.58], [-0.25, 2.7, 42.77], [-7.89, 2.62, 42.71], [-3.01, 5.88, 42.57], [-0.42, 5.84, 42.52], [-2.81, 2.53, 40.79], [-0.64, 2.49, 40.75], [-0.75, 5.74, 40.63], [-2.63, 5.64, 40.58], [-0.24, 4.2, 39.75], [-7.9, 4.1, 39.69], [-3.02, 0.8, 39.58], [-0.43, 0.76, 39.54], [-2.81, 4.1, 37.78], [-0.64, 4.06, 37.74], [-0.75, 0.76, 37.62], [-2.63, 0.66, 37.57], [-0.24, 5.77, 36.74], [-7.9, 5.67, 36.69], [-3.02, 2.37, 36.57], [-0.43, 2.33, 36.53], [-2.81, 5.67, 34.77], [-0.64, 5.63, 34.73], [-0.75, 2.33, 34.61], [-2.63, 2.23, 34.56], [-0.24, 0.79, 33.73], [-7.9, 0.69, 33.68], [-3.02, 3.94, 33.56], [-0.43, 3.9, 33.52], [-2.8, 0.56, 31.8], [-0.62, 0.52, 31.74], [-0.74, 3.79, 31.59], [-2.63, 3.71, 31.55], [-0.27, 2.22, 30.74], [-7.93, 2.13, 30.72], [-3.02, 5.42, 30.54], [-0.39, 5.35, 30.5], [-2.79, 2.0, 28.84], [-0.6, 1.93, 28.69], [-0.71, 5.26, 28.58], [-2.6, 5.28, 28.53], [-0.36, 3.67, 27.71], [-8.07, 3.58, 27.81], [-3.19, 0.4, 27.55], [-0.25, 0.22, 27.53], [-7.48, 6.12, 46.72], [-5.45, 6.06, 46.82], [-5.64, 2.78, 46.23], [-7.37, 2.7, 46.61], [-4.98, 1.18, 45.79], [-3.09, 1.13, 45.77], [-7.8, 4.41, 45.62], [-5.21, 4.43, 45.5], [-7.56, 1.06, 43.8], [-5.39, 0.98, 43.75], [-5.53, 4.28, 43.58], [-7.4, 4.18, 43.58], [-5.02, 2.7, 42.77], [-3.12, 2.62, 42.71], [-7.78, 5.88, 42.57], [-5.19, 5.84, 42.52], [-7.58, 2.53, 40.79], [-5.4, 2.49, 40.75], [-5.52, 5.74, 40.63], [-7.39, 5.64, 40.58], [-5.01, 4.2, 39.75], [-3.13, 4.1, 39.69], [-7.79, 0.8, 39.58], [-5.2, 0.76, 39.54], [-7.58, 4.1, 37.78], [-5.4, 4.06, 37.74], [-5.52, 0.76, 37.62], [-7.39, 0.66, 37.57], [-5.01, 5.77, 36.74], [-3.13, 5.67, 36.69], [-7.79, 2.37, 36.57], [-5.2, 2.33, 36.53], [-7.58, 5.67, 34.77], [-5.4, 5.63, 34.73], [-5.52, 2.33, 34.61], [-7.39, 2.23, 34.56], [-5.01, 0.79, 33.73], [-3.13, 0.69, 33.68], [-7.79, 3.94, 33.56], [-5.2, 3.9, 33.52], [-7.57, 0.55, 31.78], [-5.41, 0.52, 31.74], [-5.53, 3.79, 31.62], [-7.42, 3.7, 31.54], [-5.0, 2.24, 30.77], [-3.12, 2.13, 30.73], [-7.77, 5.41, 30.5], [-5.2, 5.33, 30.51], [-7.61, 2.01, 28.81], [-5.43, 2.11, 28.77], [-5.51, 5.28, 28.6], [-7.39, 5.16, 28.43], [-4.86, 3.79, 27.7], [-2.99, 3.62, 27.9], [-7.58, 0.38, 27.42], [-5.24, 0.36, 27.71]], "largest_force_eV_per_A": 0.055}, "notes_on_the_results": {"warnings": ["Alone, the slab of CoF₂ has states deep in its gap, as a face that isn't fully reconstructed does. Its bare levels, the dipole and the work may therefore be far from a real surface's, and so may the line-up where the crystals hardly bond.", "CoF₂'s d shells can be filled in several ways of nearly equal energy, and no lower one was sought, in the bulk or in a slab. Its gap and the work are less sure for that.", "The joined cell has rearranged, moving an atom of F in CoF₂ by 1.9 Å, and another search could end elsewhere."]}, "run_times": ["structure search with the learned potential PET-MAD and D3 (220 atoms): 598 s on 16 vCPUs (AMD EPYC).", "r²SCAN+rVV10 potentials and edges of a bulk crystal in our DFT code, 2 runs (6 to 8 atoms): 4 to 6 s each on 16 vCPUs (AMD EPYC).", "HSE06 band edges of a bulk crystal in our DFT code, 2 runs (6 to 8 atoms): 5 to 8 s each on 16 vCPUs (AMD EPYC).", "r²SCAN+rVV10 relaxation of a slab in our DFT code (220 atoms): 2,087 s on 60 vCPUs (AMD EPYC).", "r²SCAN+rVV10 single point of a slab in our DFT code (220 atoms): 530 s on 60 vCPUs (AMD EPYC).", "r²SCAN+rVV10 relaxation of a slab in our DFT code, 2 runs (108 to 112 atoms): 50 to 609 s each on 16 vCPUs (AMD EPYC).", "r²SCAN+rVV10 single point of a slab in our DFT code, 2 runs (108 to 112 atoms): 29 to 372 s each on 16 vCPUs (AMD EPYC)."]}